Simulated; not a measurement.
{"formula": "Cs3Ca2At2Cl5", "space_group": "I4/mmm", "property": "orbital make-up of the electronic states", "method": {"name": "r²SCAN+rVV10, with Löwdin's projections of the states", "program": "our DFT code", "known_error": "In our tests on 61 crystals, our DFT code and VASP agreed within 0.05 eV on a centre and 1 point on a share nine times in ten, but another choice of orbitals often changes a share by 10 to 60% of itself, and typically moves a centre by 0.1 eV, or by 0.3 for an early metal's d and 0.7 for a metal's p."}, "notes": ["Our DFT code projects the states on free atoms' orbitals, made orthogonal by Löwdin's method, and our own script averages over energy, so counts and shares are approximate.", "A shell's centre is the mean energy of the middle 80% of its filled states, over all its element's atoms, and its marks are the means around their 10% and 90% points. Its count includes its share of the bonds, so a formally empty shell has one too.", "Energies are from the valence-band top, and states are counted down to −17 eV. A shell may have gaps between its marks, so its centre is a mean and needn't be a level. Weight in a distant band can pull a mark far out, and the centre too.", "The shares of the highest filled and the lowest empty state are means over any states that are degenerate with them. Those within 0.3 eV can differ, since a flatter band nearby can outweigh that state.", "The rest of the states lies in shells that aren't named, such as most elements' outer s, or in no orbital, as between the atoms. At the lowest empty state it is so large that the named shells are a poor description. Most metals' empty p shells aren't projected on, so their neighbours' counts and shares take in part of that weight.", "The empty d shell of Ca is projected on for the shares, and not for the counts.", "The empty d shell of Cs isn't projected on, so the other atoms' shares take in part of that weight.", "The d shell of Ca is wide enough to take in part of the neighbours' states, so its weight in the filled states can be too high.", "These states are calculated without spin–orbit coupling, which would split At 6p and Cs 5p.", "The remaining notes are on the crystal's structure and ground state.", "Nearly all the compounds of At from which the hull is built are copies of like elements' compounds, so a missing competing phase is likelier than usual.", "Spin–orbit coupling, left out unless a result names it, is strong in At. In our r²SCAN tests it raised four astatides' formation energies by 0.2 eV per At atom, lowered KAtF₄'s by as much, and narrowed the astatides' gaps by up to 0.9 eV.", "The gap in r²SCAN+rVV10 is typically 20 to 30% too narrow, by our tests.", "With spin–orbit coupling a gap in r²SCAN+rVV10 is usually too narrow, so it needn't be nearer the real one than the gap without."], "structure": {"cell": {"a": 5.424, "c": 29.764}, "sites": [["Cs", "2a", 0, 0, 0], ["Cs", "4e", 0, 0, 0.1704], ["Ca", "4e", 0, 0, 0.4097], ["At", "4e", 0, 0, 0.3019], ["Cl", "2b", 0, 0, 0.5], ["Cl", "8g", 0, 0.5, 0.0875]], "relaxed_in": "r²SCAN+rVV10", "starting_structure": "a guess, made by putting other elements into another crystal's structure, with its cell estimated from like compounds, by learned potentials and a fit to DFT's volumes"}, "values": {"filled_shells": {"Cs 5p": {"electrons_per_atom": 6.0, "centre_eV": -7.2, "lower_mark_eV": -7.4, "upper_mark_eV": -7.1}, "At 6p": {"electrons_per_atom": 5.7, "centre_eV": -0.52, "lower_mark_eV": -1.1, "upper_mark_eV": -0.2}, "Cl 3p": {"electrons_per_atom": 5.8, "centre_eV": -2.53, "lower_mark_eV": -3.4, "upper_mark_eV": -1.8}}, "shares_within_0.3_eV_of_the_valence_band_top_percent": {"At 6p": 94, "Cl 3p": 2, "Ca 3d": 1, "the rest": 3}, "shares_within_0.3_eV_of_the_conduction_band_bottom_percent": {"Ca 3d": 66, "Cl 3p": 1, "At 6p": 1, "the rest": 33}, "shares_of_the_highest_filled_state_percent": {"At 6p": 96, "Ca 3d": 2, "Cl 3p": 1, "the rest": 2}, "shares_of_the_lowest_empty_state_percent": {"Ca 3d": 1, "the rest": 99}}, "ground_state": {"method": "r²SCAN+rVV10", "program": "our DFT code", "energy_above_hull_meV_per_atom": 0, "magnetic_order": "none"}, "notes_on_the_results": {"notes": ["The highest energy at which Cs 5p holds most of the states is −7.07 eV, and the next band begins 3.00 eV above that."]}, "run_times": {"this_property": ["Our DFT code, r²SCAN+rVV10 single point with density of states, 2 runs (12 atoms, 5×5×5 k-mesh, 11×11×11 k-mesh for the density of states): 50 to 53 s each on 16 vCPUs (Intel Xeon).", "Of these, the runs added for the analysis of the shells (methods run: r²SCAN+rVV10) used 13 vCPU-minutes.", "Of these, the runs added for the analysis of the band edges (methods run: r²SCAN+rVV10) used 14 vCPU-minutes.", "A calculation may also rest on runs that weren't added for it."]}}